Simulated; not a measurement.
{"material": "amorphous Si₅₄Ta₃₉Mg₇ oxide", "family": "silicate, aluminate and oxynitride glasses", "design": {"Al": 0, "Mg": 7, "Sr": 0, "La": 0, "Y": 0, "Sc": 0, "Ta": 39, "Ti": 0, "nitrogen": 0}, "nominal_atomic_percent": {"Si": 17.28, "Ta": 12.48, "Mg": 2.24, "O": 68.0}, "method": "One small cell of this glass, which a learned potential quenched from the melt. r²SCAN in the DFT code relaxed the atoms without spin, in a cell whose volume the potential had set, and HSE06 was run on the result. A gap lies between a cell's highest filled and lowest empty levels at Γ, so tail and defect states count. The formation energy is from the elements' crystals and O₂ and N₂ molecules, with no correction. The quench is many orders of magnitude faster than any real melt's, and the glass has no hydrogen or pores, so a deposited film may be denser or lighter. This composition may crystallise or unmix when it is really melted.", "check_against_measurements": "None of these values has been checked against measurements.", "atoms_in_the_cell": {"Mg": 2, "O": 55, "Si": 14, "Ta": 10}, "shows_crystalline_order": false, "formation_energy_ev_per_atom": -2.914, "r2scan_gap_ev": 3.674, "hse06_gap_ev": 4.812, "relaxation": {"converged": true, "steps": 9, "energy_change_ev": -0.253, "largest_force_left_ev_per_angstrom": 0.029}, "structure_from_the_learned_potential": {"cubic_cell_side_angstrom": 10.764, "positions_angstrom": {"Mg": [[8.722, 2.045, 8.473], [0.466, 10.368, 9.711]], "O": [[6.338, 5.751, 5.047], [10.486, 1.422, 9.158], [6.094, 4.264, 7.615], [0.194, 3.075, 4.546], [1.862, 9.986, 4.111], [3.997, 8.405, 4.135], [1.202, 2.343, 6.608], [6.837, 8.552, 3.37], [3.294, 4.043, 6.25], [8.457, 7.933, 9.31], [10.631, 6.349, 4.489], [7.251, 7.582, 0.878], [9.717, 7.013, 7.055], [5.197, 9.835, 8.307], [9.809, 8.079, 0.971], [9.848, 3.616, 0.633], [5.404, 2.977, 5.107], [5.4, 3.025, 9.849], [5.401, 6.527, 2.724], [0.033, 10.513, 0.773], [4.162, 6.411, 5.935], [5.677, 9.732, 1.242], [10.186, 9.567, 3.212], [3.055, 2.147, 4.176], [6.098, 8.522, 6.039], [4.061, 1.112, 0.908], [7.322, 0.766, 8.221], [4.814, 0.339, 3.31], [0.354, 5.57, 1.98], [10.727, 9.008, 8.517], [2.94, 2.698, 9.281], [10.569, 0.519, 5.214], [2.056, 0.4, 8.697], [9.332, 2.449, 6.691], [6.196, 5.6, 9.873], [4.573, 4.245, 1.246], [7.321, 4.693, 1.257], [7.92, 3.668, 9.576], [4.174, 6.839, 0.194], [8.224, 9.97, 1.584], [3.748, 0.454, 6.444], [8.412, 9.28, 7.133], [2.07, 3.59, 0.755], [6.349, 0.454, 5.598], [2.866, 8.71, 9.534], [0.182, 8.702, 5.562], [1.648, 6.328, 10.418], [3.165, 9.554, 1.925], [3.332, 6.43, 8.412], [1.491, 6.454, 6.45], [0.592, 4.019, 9.174], [9.203, 5.848, 10.598], [1.773, 7.536, 3.039], [2.087, 5.03, 3.856], [2.923, 8.566, 6.808]], "Si": [[0.997, 6.145, 3.324], [6.981, 8.974, 1.821], [2.99, 7.11, 9.883], [8.696, 7.391, 0.03], [9.395, 8.335, 8.014], [0.094, 7.129, 5.908], [9.836, 9.613, 1.623], [0.292, 9.907, 4.512], [6.348, 4.152, 9.217], [8.507, 4.388, 0.228], [2.69, 8.837, 3.301], [2.967, 6.941, 6.915], [10.497, 2.038, 5.742], [4.42, 10.562, 1.825]], "Ta": [[5.644, 7.541, 4.52], [3.349, 9.922, 8.029], [6.751, 10.175, 7.138], [3.832, 2.83, 0.194], [4.684, 1.185, 4.986], [2.062, 3.474, 4.92], [5.604, 5.819, 1.037], [1.224, 2.342, 8.546], [0.7, 4.747, 0.274], [5.191, 4.624, 6.022]]}}, "structure_relaxed_by_dft": {"cubic_cell_side_angstrom": 10.764, "positions_angstrom": {"Mg": [[8.754, 2.104, 8.418], [0.404, 10.426, 9.702]], "O": [[6.335, 5.724, 5.115], [10.535, 1.497, 9.093], [6.089, 4.166, 7.625], [0.208, 3.062, 4.51], [1.867, 9.97, 4.108], [3.992, 8.382, 4.114], [1.182, 2.389, 6.578], [6.799, 8.521, 3.39], [3.291, 4.038, 6.297], [8.418, 7.973, 9.297], [10.624, 6.346, 4.498], [7.223, 7.581, 0.881], [9.711, 7.028, 7.06], [5.186, 9.922, 8.334], [9.795, 8.116, 0.931], [9.886, 3.65, 0.541], [5.414, 2.968, 5.115], [5.455, 2.963, 9.904], [5.417, 6.449, 2.749], [10.738, 10.567, 0.768], [4.165, 6.384, 5.939], [5.661, 9.718, 1.261], [10.192, 9.536, 3.195], [3.059, 2.205, 4.195], [6.067, 8.531, 6.031], [4.046, 1.082, 0.933], [7.357, 0.808, 8.238], [4.78, 0.317, 3.335], [0.394, 5.535, 1.987], [10.698, 9.039, 8.528], [3.012, 2.642, 9.303], [10.575, 0.518, 5.184], [2.048, 0.389, 8.666], [9.282, 2.433, 6.613], [6.121, 5.568, 9.841], [4.587, 4.216, 1.263], [7.315, 4.684, 1.218], [7.937, 3.682, 9.544], [4.167, 6.816, 0.228], [8.201, 9.964, 1.612], [3.71, 0.441, 6.413], [8.392, 9.301, 7.12], [2.107, 3.596, 0.746], [6.33, 0.482, 5.651], [2.931, 8.698, 9.53], [0.18, 8.713, 5.579], [1.648, 6.353, 10.418], [3.143, 9.537, 1.91], [3.322, 6.416, 8.416], [1.482, 6.478, 6.451], [0.756, 4.027, 9.147], [9.173, 5.885, 10.578], [1.743, 7.54, 3.026], [2.104, 5.053, 3.877], [2.965, 8.544, 6.833]], "Si": [[0.992, 6.142, 3.336], [6.968, 8.963, 1.847], [3.012, 7.089, 9.892], [8.67, 7.42, 0.018], [9.384, 8.353, 8.011], [0.08, 7.14, 5.91], [9.818, 9.63, 1.614], [0.29, 9.903, 4.499], [6.354, 4.129, 9.228], [8.521, 4.421, 0.194], [2.679, 8.823, 3.295], [2.966, 6.913, 6.915], [10.466, 2.048, 5.684], [4.406, 10.537, 1.847]], "Ta": [[5.629, 7.521, 4.575], [3.343, 9.901, 8.056], [6.757, 10.223, 7.196], [3.877, 2.804, 0.203], [4.674, 1.173, 5.01], [2.05, 3.507, 4.942], [5.614, 5.797, 1.058], [1.292, 2.353, 8.505], [0.748, 4.748, 0.267], [5.191, 4.584, 6.049]]}}, "run_times": ["a learned potential's quench at 7 K/ps in LAMMPS, 4 melts to a run, 4 runs (400 atoms): 3,526 to 3,594 s each on 4 vCPUs (AMD EPYC).", "a learned potential's quench of 6 small cells in LAMMPS (81 atoms): 170 s on 4 vCPUs (AMD EPYC).", "r²SCAN relaxation, 6 runs (79 to 81 atoms): 46 to 164 s each on 16 vCPUs (AMD EPYC, Intel Xeon).", "r²SCAN single point, 6 runs (79 to 81 atoms): 7 to 13 s each on 16 vCPUs (AMD EPYC).", "HSE06 single point, 6 runs (79 to 81 atoms): 20 to 25 s each on 16 vCPUs (AMD EPYC)."]}